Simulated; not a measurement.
{"formula": "Sr3IrO6", "space_group": "P1", "property": "effective masses", "method": {"name": "r²SCAN without spin–orbit coupling or phonons, as the bare bands' conductivity masses, averaged over each edge's carriers at 300 K", "program": "The DFT code and BoltzTraP2 26.3.1"}, "notes": ["A carrier's mass is the harmonic mean over directions.", "The distance to the next band is the least at one k-point, among the states within 0.1 eV of the edge.", "Spin–orbit coupling on its heavy atoms can change the masses markedly.", "The moments are held in their order, which a real crystal may have lost at 300 K. Another order, even of nearly the same energy, can halve or double a heavy mass.", "Values are capped at 50 mₑ. A heavier mass is only rough, and the interpolation's noise can make it far too light.", "The remaining notes are on the crystal's structure and ground state.", "With spin–orbit coupling a gap in r²SCAN is usually too narrow, so it needn't be nearer the real one than the gap without.", "The magnetic orders were compared without spin–orbit coupling, which is strong on Ir, and can change which is lowest.", "r²SCAN can choose the wrong magnetic order, or give one to a crystal that really has none."], "caution": "Some of these results are doubtful; see the notes after them.", "values": {"electron_mass_mₑ": "over 50", "electron_masses_by_direction_mₑ": {"at 21° from [1−1−1]": 35, "at 9° from a": "over 50", "at 19° from [01−1]": "over 50"}, "electron_density_of_states_mass_mₑ": 12, "effective_density_of_conduction_states_at_300_K_per_cm3": 1.1e+21, "distance_to_the_next_conduction_band_of_its_spin_eV": 0.0, "hole_mass_mₑ": "over 50", "hole_masses_by_direction_mₑ": {"at 16° from b": "over 50", "at 18° from [1−1−1]": "over 50", "at 15° from [1−11]": "over 50"}, "hole_density_of_states_mass_mₑ": 13, "effective_density_of_valence_states_at_300_K_per_cm3": 1.1e+21, "distance_to_the_next_valence_band_of_its_spin_eV": 0.03}, "structure": {"cell": {"a": 10.078, "b": 10.119, "c": 10.12, "alpha": 80.69, "beta": 71.33, "gamma": 60.66}, "sites": [["Sr", "1a", 0, 0, 0], ["Sr", "1a", 0.0034, 0.911, 0.3414], ["Sr", "1a", 0.0477, 0.3096, 0.0337], ["Sr", "1a", 0.1101, 0.6331, 0.8205], ["Sr", "1a", 0.1849, 0.9523, 0.6004], ["Sr", "1a", 0.3081, 0.2369, 0.3288], ["Sr", "1a", 0.3253, 0.574, 0.4484], ["Sr", "1a", 0.3328, 0.653, 0.0712], ["Sr", "1a", 0.4062, 0.968, 0.8441], ["Sr", "1a", 0.4421, 0.3072, 0.9481], ["Sr", "1a", 0.5463, 0.2241, 0.5733], ["Sr", "1a", 0.5924, 0.8779, 0.4676], ["Sr", "1a", 0.6305, 0.6246, 0.259], ["Sr", "1a", 0.7015, 0.9214, 0.0402], ["Sr", "1a", 0.7244, 0.5967, 0.9003], ["Sr", "1a", 0.8156, 0.2536, 0.7742], ["Sr", "1a", 0.8948, 0.2926, 0.4053], ["Sr", "1a", 0.9274, 0.594, 0.5539], ["Ir", "1a", 0.1738, 0.2685, 0.6873], ["Ir", "1a", 0.3433, 0.9436, 0.1862], ["Ir", "1a", 0.5016, 0.6077, 0.6971], ["Ir", "1a", 0.6627, 0.275, 0.2046], ["Ir", "1a", 0.8504, 0.9305, 0.6827], ["Ir", "1a", 1.0018, 0.6025, 0.1949], ["O", "1a", 0.0536, 0.2716, 0.5719], ["O", "1a", 0.0644, 0.7758, 0.5808], ["O", "1a", 0.0631, 0.3918, 0.2417], ["O", "1a", 0.0913, 0.1484, 0.8241], ["O", "1a", 0.1087, 0.6181, 0.3145], ["O", "1a", 0.1754, 0.0616, 0.3373], ["O", "1a", 0.1885, 0.532, 0.0344], ["O", "1a", 0.2111, 0.9555, 0.0806], ["O", "1a", 0.2527, 0.3811, 0.5449], ["O", "1a", 0.2903, 0.2607, 0.809], ["O", "1a", 0.3001, 0.7639, 0.8106], ["O", "1a", 0.3269, 0.7664, 0.2777], ["O", "1a", 0.3559, 0.0809, 0.6008], ["O", "1a", 0.368, 0.1119, 0.081], ["O", "1a", 0.4028, 0.4869, 0.6912], ["O", "1a", 0.4473, 0.3986, 0.1967], ["O", "1a", 0.4503, 0.7127, 0.5272], ["O", "1a", 0.5, 0.9187, 0.2692], ["O", "1a", 0.5226, 0.8022, 0.0416], ["O", "1a", 0.5515, 0.4973, 0.8702], ["O", "1a", 0.6034, 0.7286, 0.7017], ["O", "1a", 0.6026, 0.1357, 0.3267], ["O", "1a", 0.617, 0.3868, 0.3699], ["O", "1a", 0.645, 0.0848, 0.7852], ["O", "1a", 0.7072, 0.4566, 0.6039], ["O", "1a", 0.7083, 0.1699, 0.0355], ["O", "1a", 0.7333, 0.4143, 0.0898], ["O", "1a", 0.7747, 0.9071, 0.5434], ["O", "1a", 0.8214, 0.7774, 0.8004], ["O", "1a", 0.8163, 0.6485, 0.3521], ["O", "1a", 0.8831, 0.6075, 0.0725], ["O", "1a", 0.8833, 0.1587, 0.2132], ["O", "1a", 0.8837, 0.091, 0.5673], ["O", "1a", 0.9467, 0.8123, 0.1445], ["O", "1a", 0.9505, 0.9481, 0.8066], ["O", "1a", 0.9991, 0.4497, 0.78]], "relaxed_in": "r²SCAN", "starting_structure": "a guess, made by putting other elements into another crystal's structure, and relaxing or resizing it with learned potentials"}, "ground_state": {"method": "r²SCAN", "program": "dft", "energy_above_hull_meV_per_atom": 0, "magnetic_order": "antiferromagnetic"}, "notes_on_the_results": {"notes": ["Electrons: 34.8 mₑ at 21° from [1−1−1], 61 at 9° from a and 130 at 19° from [01−1], with a harmonic mean of 57. Their density-of-states mass, with all bands and valleys, is 12.3 mₑ. At the edge's own wavevector, the next band of its spin lies 0.02 eV higher. Among the states within 0.1 eV of the edge, that vertical distance falls to zero.", "Holes: 100 mₑ at 16° from b, 170 at 18° from [1−1−1] and 330 at 15° from [1−11], with a harmonic mean of 160. Their density-of-states mass, with all bands and valleys, is 12.8 mₑ. At the edge's own wavevector, the next band of its spin lies 0.04 eV lower. Among the states within 0.1 eV of the edge, that vertical distance falls to about 0.03 eV.", "The gap of these bands, 0.77 eV, is well under HSE06's, 1.92, so their edges may be other states than the real ones, or have other shapes.", "The magnetic cell is twice as large as the crystal's primitive cell. That folds the bands, so the next band can be the same one, brought from another wavevector.", "The interpolation failed our checks on a uniform k-mesh of 32 points, so these masses are from one of 100, with any finer points near the band edges.", "The remaining notes are on the crystal's structure and ground state.", "The ground state's band edges weren't searched for again with spin–orbit coupling, so its gap with that may be too wide.", "Without a U, the gap in r²SCAN of a compound with moments on an open d shell can be several times too narrow."], "on_the_method": {"known_error": "We have no test on magnets or on bands as narrow as its electrons' and holes', whose masses depend strongly on the functional, and whose real carriers often hop as small polarons."}}, "run_times": {"this_property": ["r²SCAN single point with band energies, 18 runs (120 atoms, 32 k-points, spin-polarised): from 6.6 min (bands at 1 k-point) to 30 min (bands at 104 k-points) on 16 vCPUs (AMD EPYC), summing to 6.7 h.", "BoltzTraP2, band interpolation and Boltzmann transport, 2 runs (120 atoms, 56 bands): 5 s (45 irreducible k-points) and 9 s (173 irreducible k-points) on 4 vCPUs (AMD EPYC).", "Together these used 107 vCPU-hours."]}}